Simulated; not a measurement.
{"material": "Fm-3m TaN(100) on P6₃/mmc BaAgP(10-10)", "family": "metals on semiconductors and insulators", "design": {"substrate": "BaAgP", "film": "TaN Fm-3m", "fit": 1}, "method": "One abrupt interface between two stoichiometric slabs in vacuum, at 0 K, with the film strained to the substrate. Indices are on the axes of each space group's standard setting. Each crystal was relaxed beforehand in r²SCAN+rVV10 in VASP. The learned potential PET-MAD ranked its faces and endings, and with D3 chose the arrangement, and but for magnetic metals and some other magnets set the film's thinning and inner displacements and each slab's far face, which DFT holds as they are. r²SCAN+rVV10 in our DFT code (PAW, 480 eV, dipole correction) relaxed up to 6 Å on each side of the interface, and the same atoms of each slab alone, for up to three pairs of endings. The values are those of the pair with the highest work of separation less the cost of its two cuts, which is the potential's less what the bare slabs gain in DFT. Band edges are those of the unstrained bulk crystals in HSE06, plus any spin–orbit shift from r²SCAN in VASP, lined up by the atoms' potentials in each slab's middle, and followed to the interface along any field there.", "check_against_measurements": {"summary": "The barriers were compared with published measurements on 249 pairs, whatever face was measured and with a pair's two barriers related by its measured gap, and were 0.45 eV off for electrons and 0.53 for holes (root mean square), with the largest misses on wide gaps. Their differences between two substrates under one metal beat predicting none, though for electrons only narrowly without the gaps of over 5 eV, but those between two metals on one substrate didn't: they were 0.44 eV off against 0.38, though 70% of those measured at 0.2 eV or more had the right sign. The works were compared with those of 62 pairs, mostly from liquid drops on ceramics or glass and then raised by 28% (the median by which the solid metals' calculated surface energies exceed their liquids' measured surface tensions), and were 0.76 J/m² too high on average, most of all on nitrides, SiC and diamond, and their differences were worse than predicting none (1.04 against 0.54 J/m²). The dipole is unchecked. Where two metals' barriers were calculated to differ by 0.65 eV or more, the measured difference was typically a third of that, so a ranking of metals is the calculation's, and may not hold in real contacts. The 25 electron barriers that were calculated at 0.6 eV or less, with 1.5 eV or more for holes, were 0.5 eV too low on average. About a fifth of the library was added after this comparison: most of its magnets, ordered alloys and semimetals, every crystal of over 24 atoms, and those with Pr, Nd or a noble gas. Eleven electron barriers with those metals, seven of them Cr's, were then 0.77 eV off, or 0.43 without Cr on BN, which was 2.2 eV too low. Three more were stopped unfinished.", "properties": {"electron barrier": {"bar": "missed, with an error in a change of substrate of 0.63 eV, against a bar of 0.40 and 1.31 for predicting no change", "least_change_taken_as_resolved": "0.65 eV"}, "hole barrier": {"bar": "missed, with an error in a change of substrate of 0.80 eV, against a bar of 0.40 and 1.71 for predicting no change", "least_change_taken_as_resolved": "0.8 eV"}}, "failed": {"a barrier's change between two metals on one substrate": "an error of 0.44 eV, against a bar of 0.40 and 0.38 for predicting no change", "work of separation": "an error in a change of 1.04 J/m², against a bar of 0.45 and 0.54 for predicting no change"}}, "known_limit": "Against measurements of liquid metals on crystals with a gap, this method's works of separation did worse than predicting no change. They are those of ideal, clean faces, and can be many times the measured ones, above all on diamond, SiC and nitrides.", "warnings": ["Nothing tests how far the two crystals would react in time, or whether this interface could be grown. Other faces, endings or oxygen contents can give very different values."], "substrate": {"formula": "BaAgP", "space_group": "P6_3/mmc", "lattice_lengths_A": [4.484, 4.484, 8.865], "face": "(10-10)", "cells_in_the_ending": 1, "outer_planes_before_relaxing": "Ag, P at 1.3 Å, Ba₂ at 2.6 Å", "on_the_relaxed_bare_face": "each element's outermost atom lies at a depth of 0.0 Å for Ag, 0.9 Å for P and 2.2 Å for Ba", "hse06_gap_eV": 0.73, "r2scan_rvv10_gap_without_spin_orbit_coupling_eV": 0.39, "spin_orbit_coupling_included": true, "bare_ionisation_energy_eV": 3.65, "bare_electron_affinity_eV": 2.92}, "film": {"formula": "TaN", "space_group": "Fm-3m", "lattice_lengths_A": [4.389, 4.389, 4.389], "face": "(100)", "cells_in_the_ending": 1, "outer_planes_before_relaxing": "TaN, TaN at 2.2 Å", "on_the_relaxed_bare_face": "each element's outermost atom lies at a depth of 0.0 Å for N and 0.4 Å for Ta", "note": "The lattice lengths are the unstrained crystal's, and the bare levels the strained film's.", "bare_work_function_eV": 2.97}, "fit": "4 cells of TaN(100) on 1 of BaAgP(10-10), with [001] along [1-210], in 39.7 Å² and 84 atoms; the film is strained by +2.2% and +1.0% in the plane and −0.4% along its normal", "values": {"electron_barrier_eV": 0.3, "hole_barrier_eV": 0.43, "work_of_separation_J_per_m2": 0.84, "shortest_distance_across_A": 2.22, "interface_dipole_eV": -0.25}, "standard_errors": {}, "definitions": {"electron_barrier_eV": "The substrate's conduction edge less the Fermi level.", "hole_barrier_eV": "The Fermi level less the substrate's valence edge.", "work_of_separation_J_per_m2": "The energy to part the interface into two relaxed slabs, with the film still strained.", "shortest_distance_across_A": "The shortest distance between an atom of the substrate and one of the film.", "interface_dipole_eV": "How far joining raises the film's levels against the substrate's, from where a common vacuum level puts them."}, "search": ["the learned potential PET-MAD, with D3's dispersion, relaxed 32 placings, and has a work of separation of 0.80 J/m² for this one", "BaAgP ends, before relaxing and in one cell of its face, in Ag, P at 1.3 Å, Ba₂ at 2.6 Å", "TaN ends, before relaxing and in one cell of its face, in TaN, TaN at 2.2 Å"], "other_endings": [], "bonding": "shortest distance across 2.22 Å (N–Ag, the film's atom first); contacts within 1.17 times their covalent radii and 0.7 Å of both atoms' shortest: N–Ag 2.5 per nm² at 2.22 Å, Ta–P 2.5 per nm² at 2.99 Å", "structure": {"cell_A": [[4.484, 0.0, 0.0], [0.0, 8.865, 0.0], [0.0, 0.0, 50.4]], "symbols": "Ag P Ba Ba Ag P Ag P Ba Ba Ag P Ag P Ba Ba Ag P Ag P Ba Ba Ag P Ag P Ba Ba Ag P Ag P Ba Ba P Ag Ta N Ta N Ta N Ta N Ta N Ta N Ta N Ta N Ta N Ta N Ta N Ta N Ta N Ta N Ta N Ta N Ta N Ta N Ta N Ta N Ta N Ta N Ta N Ta N", "substrate_atoms": 36, "positions_from_the_learned_potential_A": [[2.24, 6.65, 6.71], [0.0, 6.65, 7.68], [2.25, 0.03, 8.99], [2.24, 4.4, 9.0], [4.48, 6.65, 10.25], [0.0, 2.22, 10.22], [2.25, 2.22, 11.57], [2.24, 6.65, 11.52], [0.0, 0.0, 12.85], [0.0, 4.43, 12.85], [2.24, 6.65, 14.14], [2.24, 2.22, 14.14], [0.0, 2.22, 15.44], [0.0, 6.65, 15.44], [2.24, 0.0, 16.73], [2.24, 4.43, 16.73], [4.48, 6.65, 18.03], [4.48, 2.22, 18.03], [2.24, 2.22, 19.32], [2.24, 6.65, 19.32], [0.0, 0.0, 20.61], [0.0, 4.43, 20.61], [2.24, 6.65, 21.91], [2.24, 2.22, 21.91], [0.0, 2.22, 23.2], [0.0, 6.65, 23.2], [2.24, 0.0, 24.5], [2.24, 4.43, 24.5], [0.0, 6.63, 25.75], [0.0, 2.23, 25.85], [2.25, 2.23, 27.07], [2.24, 6.67, 27.12], [4.48, 8.75, 28.31], [4.48, 4.56, 28.4], [2.25, 2.41, 29.64], [0.01, 2.02, 30.54], [4.4, 2.29, 43.34], [2.17, 2.29, 43.69], [2.32, 2.33, 41.43], [0.08, 2.33, 41.21], [4.43, 2.28, 39.03], [2.17, 2.27, 39.18], [2.1, 2.5, 36.94], [4.28, 2.51, 36.94], [0.17, 2.38, 34.84], [2.42, 2.34, 34.69], [2.21, 2.57, 32.53], [0.01, 2.46, 32.74], [4.4, 6.72, 43.34], [2.17, 6.73, 43.69], [2.32, 6.76, 41.43], [0.08, 6.76, 41.21], [4.43, 6.71, 39.03], [2.17, 6.71, 39.18], [2.16, 6.94, 36.99], [4.39, 6.93, 36.84], [0.11, 6.85, 34.67], [2.39, 6.8, 34.81], [2.23, 6.82, 32.72], [0.01, 6.84, 32.32], [2.16, 4.51, 43.34], [4.41, 4.51, 43.69], [0.08, 4.55, 41.43], [2.32, 4.55, 41.21], [2.19, 4.49, 39.03], [4.42, 4.49, 39.18], [0.18, 4.7, 36.99], [2.44, 4.74, 36.89], [2.16, 4.55, 34.71], [4.37, 4.61, 34.8], [0.17, 4.73, 32.72], [2.39, 4.68, 32.44], [2.16, 0.08, 43.34], [4.41, 0.08, 43.69], [0.08, 0.12, 41.43], [2.32, 0.12, 41.21], [2.19, 0.06, 39.03], [4.42, 0.06, 39.18], [0.19, 0.28, 36.96], [2.46, 0.3, 36.91], [2.14, 0.16, 34.75], [4.34, 0.2, 34.79], [0.11, 0.04, 32.71], [2.3, 0.19, 32.57]], "relaxed_positions_A": [[2.24, 6.65, 6.71], [0.0, 6.65, 7.68], [2.25, 0.03, 8.99], [2.24, 4.4, 9.0], [4.48, 6.65, 10.25], [0.0, 2.22, 10.22], [2.25, 2.22, 11.57], [2.24, 6.65, 11.52], [0.0, 0.0, 12.85], [0.0, 4.43, 12.85], [2.24, 6.65, 14.14], [2.24, 2.22, 14.14], [0.0, 2.22, 15.44], [0.0, 6.65, 15.44], [2.24, 0.0, 16.73], [2.24, 4.43, 16.73], [4.48, 6.65, 18.03], [4.48, 2.22, 18.03], [2.24, 2.22, 19.32], [2.24, 6.65, 19.32], [0.0, 0.0, 20.61], [0.0, 4.43, 20.61], [2.24, 6.65, 21.91], [2.24, 2.22, 21.91], [0.0, 2.22, 23.2], [0.0, 6.65, 23.2], [2.24, 0.0, 24.5], [2.24, 4.43, 24.5], [-0.0, 6.64, 25.76], [0.0, 2.22, 25.83], [2.24, 2.22, 27.05], [2.24, 6.66, 27.07], [4.48, 8.73, 28.36], [4.48, 4.56, 28.39], [2.26, 2.31, 29.59], [0.02, 2.14, 30.54], [4.35, 2.33, 43.31], [2.11, 2.33, 43.66], [2.27, 2.37, 41.4], [0.03, 2.37, 41.18], [4.38, 2.31, 39.0], [2.12, 2.31, 39.15], [2.11, 2.45, 36.88], [4.31, 2.36, 36.93], [0.2, 2.43, 34.83], [2.44, 2.27, 34.69], [2.2, 2.55, 32.58], [-0.0, 2.41, 32.74], [4.35, 6.76, 43.31], [2.11, 6.76, 43.66], [2.27, 6.8, 41.4], [0.03, 6.8, 41.18], [4.38, 6.75, 39.0], [2.12, 6.74, 39.15], [2.17, 6.93, 36.95], [4.42, 6.79, 36.81], [0.09, 6.85, 34.62], [2.35, 6.73, 34.75], [2.15, 6.77, 32.7], [-0.05, 6.81, 32.22], [2.11, 4.55, 43.31], [4.35, 4.55, 43.66], [0.03, 4.59, 41.4], [2.27, 4.59, 41.18], [2.14, 4.53, 39.0], [4.36, 4.53, 39.15], [0.2, 4.58, 37.0], [2.45, 4.67, 36.83], [2.18, 4.48, 34.66], [4.4, 4.63, 34.77], [0.09, 4.73, 32.68], [2.32, 4.65, 32.38], [2.11, 0.11, 43.31], [4.35, 0.12, 43.66], [0.03, 0.15, 41.4], [2.27, 0.15, 41.18], [2.14, 0.1, 39.0], [4.36, 0.09, 39.15], [0.23, 0.13, 36.97], [2.52, 0.27, 36.91], [2.17, 0.11, 34.78], [4.42, 0.23, 34.77], [0.03, -0.03, 32.69], [2.25, 0.16, 32.58]], "largest_force_eV_per_A": 0.036}, "run_times": ["structure search with the learned potential PET-MAD and D3 (84 atoms): 140 s on 16 vCPUs (Intel Xeon).", "r²SCAN+rVV10 potentials and edges of a bulk crystal in our DFT code (6 atoms): 8 s on 16 vCPUs (AMD EPYC).", "HSE06 band edges of a bulk crystal in our DFT code (6 atoms): 8 s on 16 vCPUs (AMD EPYC).", "r²SCAN+rVV10 relaxation of a slab in our DFT code, 4 runs (36 to 84 atoms): 55 to 854 s each on 16 vCPUs (AMD EPYC, Intel Xeon).", "r²SCAN+rVV10 single point of a slab in our DFT code, 3 runs (36 to 84 atoms): 43 to 215 s each on 16 vCPUs (AMD EPYC)."]}